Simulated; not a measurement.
{"property": "local vibrational modes of a defect", "host": "zinc-blende AlAs", "formula": "AlAs", "defect": "O on a site of As paired with a vacancy of Al", "symbol": "O_As–v_Al", "charge": "-1", "method": "Plane-wave PAW DFT in VASP 6.6.1, in the meta-GGA r²SCAN, was to relax the defect in a supercell, of 64 sites with a 2×2×2 k-mesh, and find its modes by finite displacements. The form and spin that it starts from were the lowest at this charge in HSE06, in a search of many sites, shapes and spins in our DFT code, on an earlier build, in which this charge is stable for some Fermi levels. That leaves out states whose carrier spreads into the host's bands. Such a search misses a lower form in about 4% of cases.", "no_result_in_r²SCAN_in_that_cell": "Its highest filled level and its lowest empty one nearly coincide. So it has no wavenumbers here, which doesn't show that the real defect lacks local modes.", "run_times": ["r²SCAN relaxation, force constants and local modes, in VASP, with no result: 1,037 s on 32 vCPUs (Intel Xeon)."]}